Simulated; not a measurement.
{"formula": "Na8VP4", "space_group": "Fd-3m", "property": "plasma frequency and Fermi velocity", "method": {"name": "r²SCAN", "program": "The DFT code and BoltzTraP2 26.3.1", "known_error": "In our tests on 28 metals, its plasma frequencies missed the measured ones by 13% in the median and were mostly too high, most of all in the magnets Fe and FeSn, at 1.7 and 2.6 times the measured."}, "notes": ["BoltzTraP2 interpolated the bands from 1661 irreducible k-points. The sums over the Fermi surface are at 300 K, without spin–orbit coupling. The plasma frequency is Drude's, unscreened. All electrons are taken to have one mean free path λ, which isn't calculated. Correlations that make electrons heavier are left out.", "These are the figures of the magnetic order that is given, and can change much with that order.", "The remaining notes are on the crystal's structure and ground state.", "r²SCAN can give a metal moments that are too large, or that the real one lacks, and can choose the wrong order."], "caution": "Some of these results are doubtful; see the notes after them.", "structure": {"origin_choice": 2, "cell": {"a": 13.319}, "sites": [["Na", "16c", 0, 0, 0], ["Na", "48f", 0.4044, 0.125, 0.125], ["V", "8a", 0.125, 0.125, 0.125], ["P", "32e", 0.2273, 0.2273, 0.2273]], "relaxed_in": "r²SCAN", "starting_structure": "a guess, made by putting other elements into another crystal's structure, and relaxing or resizing it with learned potentials"}, "values": {"plasma_frequency_eV": 0.95, "rms_fermi_velocity_1e5_m_per_s": 2.14, "resistivity_times_mean_free_path_1e-16_ohm_m2": 120, "spin_polarisation_of_current_percent": 100}, "ground_state": {"method": "r²SCAN", "program": "dft", "energy_above_hull_meV_per_atom": 0, "magnetic_order": "ferromagnetic"}, "notes_on_the_results": {"notes": ["The mean plasma frequency is 0.95 eV for the majority spin and 0.00 eV for the minority spin, which add in squares. In these sums the two spins have 0.17 and 0.00 states per eV and atom. With one relaxation time, the current's spin polarisation is 100%, in favour of the majority spin.", "In this method it has few carriers, whose number rests on a slight overlap of the bands, so these figures are only rough.", "The remaining notes are on the crystal's structure and ground state.", "The ground state's bands, in r²SCAN, touch or overlap only slightly, and that functional can close a real gap."]}, "run_times": {"this_property": ["r²SCAN single point with band energies, 15 runs (26 atoms, 6×6×6 k-mesh, spin-polarised): from 23 s (bands at 45 k-points) to 4.5 min (bands at 320 k-points) on 16 vCPUs, summing to 27 min.", "BoltzTraP2, band interpolation and Boltzmann transport, 7 runs (26 atoms, 5 bands): from 2 s (10 irreducible k-points) to 37 s (1,661 irreducible k-points) on 4 vCPUs (AMD EPYC), summing to 59 s.", "Together these used 7.4 vCPU-hours."]}}